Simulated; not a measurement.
{"material": "P-4m2 InGaSb₂(100) [zincblende (110)] on F-43m AlAs(110)", "family": "junctions of semiconductors and insulators", "design": {"substrate": "AlAs", "film": "InGaSb2", "fit": 1}, "method": "One abrupt interface between two stoichiometric slabs in vacuum, at 0 K, with the film strained to the substrate. Indices are on the axes of each space group's standard setting. Each crystal was relaxed beforehand in r²SCAN+rVV10 in VASP. The learned potential PET-MAD ranked its faces and endings, and with D3 chose the arrangement, and but for magnetic metals and some other magnets set the film's thinning and inner displacements and each slab's far face, which DFT holds as they are. r²SCAN+rVV10 in our DFT code (PAW, 480 eV, dipole correction) relaxed up to 6 Å on each side of the interface, and the same atoms of each slab alone, for up to three pairs of endings. The values are those of the pair with the highest work of separation less the cost of its two cuts, which is the potential's less what the bare slabs gain in DFT. Band edges are those of the unstrained bulk crystals in HSE06, plus any spin–orbit shift from r²SCAN in VASP, lined up by the atoms' potentials in each slab's middle, and followed to the interface along any field there.", "check_against_measurements": {"summary": "The valence offsets were compared with published measurements on 103 pairs, whatever face was measured, and the conduction offsets on 40, many of them derived from measured gaps. They were 0.91 and 0.93 eV off (root mean square). Half of the valence offsets were within 0.38 eV, but 19 missed by over 1 eV, and the worst by 3.9 eV. Sorted afterwards, those with a face that is said to be made neutral by a partly filled plane, or with a warning of a field, did no better than predicting no change, and those with a gap of over 6 eV were about 1.2 eV off. The work and the dipole are unchecked. About a fifth of the library was added after this comparison: most of its magnets, ordered alloys and semimetals, every crystal of over 24 atoms, and those with Pr, Nd or a noble gas.", "properties": {"valence offset": {"bar": "missed, with a mean error in a change of 0.92 eV, against a bar of 0.35 and 1.76 for predicting no change", "least_change_taken_as_resolved": "0.95 eV"}, "conduction offset": {"bar": "missed, with a mean error in a change of 0.70 eV, against a bar of 0.35 and 1.42 for predicting no change", "least_change_taken_as_resolved": "0.95 eV"}}}, "known_limit": "Our DFT code often warns that a k-mesh, which is shifted off Γ, lacks the crystal's symmetry. For 107 bulk crystals with that warning, the HSE06 gaps were within 0.1 eV of VASP's. Its effect on the slabs is untested.", "warnings": ["Under this face, InGaSb₂'s ordered cell has planes with unlike shares of In and Ga, where a random alloy's are alike. So its bare levels and the values belong to this ordering and ending, and needn't be the alloy's.", "InGaSb₂ is a small ordered cell, which stands for a crystal whose mixed atoms are usually disordered. Its gap and band edges may differ from a random one's by a few tenths of an eV.", "Nothing tests how far the two crystals would react in time, or whether this interface could be grown. Other faces, endings or oxygen contents can give very different values."], "caution": "Some of these results are doubtful; see the notes after them.", "substrate": {"formula": "AlAs", "space_group": "F-43m", "lattice_lengths_A": [5.667, 5.667, 5.667], "face": "(110)", "cells_in_the_ending": 1, "outer_planes_before_relaxing": "AlAs, AlAs at 2.0 Å", "on_the_relaxed_bare_face": "each element's outermost atom lies at a depth of 0.0 Å for As and 0.7 Å for Al", "hse06_gap_eV": 1.98, "r2scan_rvv10_gap_without_spin_orbit_coupling_eV": 1.76, "spin_orbit_coupling_included": true, "bare_ionisation_energy_eV": 5.74, "bare_electron_affinity_eV": 3.76}, "film": {"formula": "InGaSb2", "space_group": "P-4m2", "lattice_lengths_A": [4.445, 4.445, 6.388], "face": "(100)", "cells_in_the_ending": 1, "outer_planes_before_relaxing": "GaSb, InSb at 2.2 Å", "on_the_relaxed_bare_face": "each element's outermost atom lies at a depth of 0.0 Å for Sb, 0.8 Å for Ga and 2.3 Å for In", "note": "The lattice lengths are the unstrained crystal's, and the bare levels the strained film's.", "hse06_gap_eV": 0.11, "r2scan_rvv10_gap_without_spin_orbit_coupling_eV": 0.06, "spin_orbit_coupling_included": true, "bare_ionisation_energy_eV": 4.66, "bare_electron_affinity_eV": 4.55}, "fit": "3 cells of InGaSb₂(100) on 4 of AlAs(110), with [011] along [1-10], in 90.8 Å² and 132 atoms; the film is strained by +4.1% and +2.4% in the plane and −1.8% along its normal", "values": {"valence_offset_eV": 0.67, "conduction_offset_eV": -1.19, "work_of_separation_J_per_m2": 0.76, "shortest_distance_across_A": 2.39, "interface_dipole_eV": -0.41, "alignment": "straddling (type I), with the lower conduction edge in InGaSb₂ and the higher valence edge in InGaSb₂"}, "standard_errors": {}, "definitions": {"valence_offset_eV": "The film's valence edge less the substrate's.", "conduction_offset_eV": "The film's conduction edge less the substrate's.", "work_of_separation_J_per_m2": "The energy to part the interface into two relaxed slabs, with the film still strained.", "shortest_distance_across_A": "The shortest distance between an atom of the substrate and one of the film.", "interface_dipole_eV": "How far joining raises the film's levels against the substrate's, from where a common vacuum level puts them."}, "search": ["the learned potential PET-MAD, with D3's dispersion, relaxed 32 placings of 2 pairs of endings, and has a work of separation of 0.76 J/m² for this one", "AlAs ends, before relaxing and in one cell of its face, in AlAs, AlAs at 2.0 Å", "InGaSb₂ ends, before relaxing and in one cell of its face, in GaSb, InSb at 2.2 Å", "InGaSb₂'s indices are on its ordered cell's axes, and its (100) is the (110) face of its parent zincblende"], "other_endings": ["in the same DFT with InGaSb₂ ending in InSb, GaSb at 2.2 Å, which ranks 0.07 J/m² behind: valence offset +1.04 eV, conduction offset −0.83 eV, dipole −0.16 eV and work of separation 0.69 J/m², with a bare ionisation energy of 4.55 eV for InGaSb₂ and In–As nearest across (its joined cell's furthest atom, of Al, moved 0.80 Å)"], "bonding": "shortest distance across 2.39 Å (Ga–As, the film's atom first); contacts within 1.17 times their covalent radii and 0.7 Å of both atoms' shortest: Ga–As 2.2 per nm² at 2.39–2.48 Å, Ga–Al 1.1 per nm² at 2.50 Å, Sb–As 1.1 per nm² at 2.65 Å, Sb–Al 3.3 per nm² at 2.68–2.83 Å", "structure": {"cell_A": [[8.015, 0.0, 0.0], [0.0, 11.334, 0.0], [0.0, 0.0, 51.2]], "symbols": "Al As Al As Al As Al As Al As Al As Al As Al As Al As Al As Al As Al As Al As Al As Al As Al As Al As Al As Al As Al As Al As Al As Al As Al As Al As Al As Al As Al As Al As Al As Al As Al As Al As Al As Al As Al As In Sb Ga Sb In Sb Ga Sb In Sb Ga Sb In Sb Ga Sb In Sb Ga Sb In Sb Ga Sb In Sb Ga Sb In Sb Ga Sb In Sb Ga Sb In Sb Ga Sb In Sb Ga Sb In Sb Ga Sb In Sb Ga Sb In Sb Ga Sb In Sb Ga Sb", "substrate_atoms": 72, "positions_from_the_learned_potential_A": [[8.01, 10.91, 7.22], [2.0, 4.08, 6.54], [2.0, 2.85, 8.67], [8.01, 1.43, 8.78], [0.0, 11.32, 10.78], [2.0, 4.22, 10.74], [2.0, 2.83, 12.77], [0.0, 1.42, 12.77], [0.0, 0.0, 14.77], [2.0, 4.25, 14.77], [2.0, 2.83, 16.77], [0.0, 1.42, 16.77], [0.04, 11.29, 18.75], [1.99, 4.3, 18.79], [1.98, 2.91, 20.81], [0.05, 1.41, 20.71], [0.11, 0.06, 22.74], [1.97, 4.54, 22.78], [8.01, 5.24, 7.22], [2.0, 9.75, 6.54], [2.0, 8.52, 8.67], [8.01, 7.09, 8.78], [0.0, 5.65, 10.78], [2.0, 9.89, 10.74], [2.0, 8.5, 12.77], [0.0, 7.08, 12.77], [0.0, 5.67, 14.77], [2.0, 9.92, 14.77], [2.0, 8.5, 16.77], [0.0, 7.08, 16.77], [8.0, 5.71, 18.79], [2.0, 9.82, 18.83], [2.02, 8.34, 20.85], [7.92, 7.08, 20.85], [7.62, 5.45, 22.68], [2.13, 9.96, 22.67], [4.0, 10.91, 7.22], [6.01, 4.08, 6.54], [6.01, 2.85, 8.67], [4.01, 1.43, 8.78], [4.01, 11.32, 10.78], [6.01, 4.22, 10.74], [6.01, 2.83, 12.77], [4.01, 1.42, 12.77], [4.01, 0.0, 14.77], [6.01, 4.25, 14.77], [6.01, 2.83, 16.77], [4.01, 1.42, 16.77], [3.96, 11.3, 18.74], [6.03, 4.28, 18.72], [6.03, 2.76, 20.62], [3.96, 1.49, 20.63], [4.05, 0.22, 22.67], [5.97, 3.68, 22.79], [4.0, 5.24, 7.22], [6.01, 9.75, 6.54], [6.01, 8.52, 8.67], [4.01, 7.09, 8.78], [4.01, 5.65, 10.78], [6.01, 9.89, 10.74], [6.01, 8.5, 12.77], [4.01, 7.08, 12.77], [4.01, 5.67, 14.77], [6.01, 9.92, 14.77], [6.01, 8.5, 16.77], [4.01, 7.08, 16.77], [4.02, 5.68, 18.77], [6.0, 9.94, 18.78], [5.99, 8.6, 20.82], [4.09, 7.04, 20.82], [4.3, 5.47, 22.72], [6.04, 10.09, 22.83], [6.69, 0.67, 43.91], [4.2, 1.74, 44.66], [3.09, 0.95, 42.36], [0.56, 2.0, 42.32], [7.06, 0.93, 40.14], [4.34, 1.84, 40.14], [3.06, 0.93, 37.95], [0.52, 1.97, 37.96], [7.06, 0.93, 35.77], [4.34, 1.84, 35.77], [3.06, 0.93, 33.59], [0.52, 1.97, 33.59], [7.06, 0.93, 31.41], [4.34, 1.84, 31.4], [3.1, 0.94, 29.2], [0.58, 1.98, 29.28], [7.03, 0.91, 27.23], [4.43, 1.99, 27.08], [3.3, 0.98, 24.92], [0.61, 1.4, 25.0], [1.35, 8.23, 43.91], [6.87, 9.3, 44.66], [5.76, 8.51, 42.36], [3.23, 9.55, 42.32], [1.72, 8.48, 40.14], [7.02, 9.39, 40.14], [5.74, 8.49, 37.95], [3.19, 9.52, 37.96], [1.72, 8.48, 35.77], [7.02, 9.39, 35.77], [5.74, 8.49, 33.59], [3.19, 9.52, 33.59], [1.72, 8.48, 31.41], [7.02, 9.39, 31.4], [5.65, 8.46, 29.29], [3.1, 9.48, 29.13], [1.42, 8.28, 27.06], [6.85, 9.45, 27.14], [5.48, 8.9, 24.92], [2.95, 9.63, 25.16], [4.02, 4.45, 43.91], [1.53, 5.52, 44.66], [0.42, 4.73, 42.36], [5.91, 5.78, 42.32], [4.39, 4.71, 40.14], [1.67, 5.62, 40.14], [0.39, 4.71, 37.95], [5.86, 5.75, 37.96], [4.39, 4.71, 35.77], [1.67, 5.62, 35.77], [0.39, 4.71, 33.59], [5.86, 5.75, 33.59], [4.39, 4.71, 31.41], [1.67, 5.62, 31.4], [0.43, 4.68, 29.23], [5.91, 5.75, 29.23], [4.65, 4.87, 26.86], [1.79, 5.43, 27.02], [1.25, 3.86, 24.95], [5.86, 6.36, 24.69]], "relaxed_positions_A": [[8.01, 10.91, 7.22], [2.0, 4.08, 6.54], [2.0, 2.85, 8.67], [8.01, 1.43, 8.78], [0.0, 11.32, 10.78], [2.0, 4.22, 10.74], [2.0, 2.83, 12.77], [0.0, 1.42, 12.77], [0.0, 0.0, 14.77], [2.0, 4.25, 14.77], [2.0, 2.83, 16.77], [0.0, 1.42, 16.77], [0.04, 11.29, 18.75], [2.0, 4.29, 18.79], [1.98, 2.91, 20.82], [0.06, 1.39, 20.7], [0.1, 0.07, 22.75], [1.97, 4.54, 22.78], [8.01, 5.24, 7.22], [2.0, 9.75, 6.54], [2.0, 8.52, 8.67], [8.01, 7.09, 8.78], [0.0, 5.65, 10.78], [2.0, 9.89, 10.74], [2.0, 8.5, 12.77], [0.0, 7.08, 12.77], [0.0, 5.67, 14.77], [2.0, 9.92, 14.77], [2.0, 8.5, 16.77], [0.0, 7.08, 16.77], [8.0, 5.7, 18.79], [2.0, 9.81, 18.83], [2.02, 8.34, 20.85], [7.92, 7.08, 20.86], [7.59, 5.44, 22.68], [2.13, 9.97, 22.67], [4.0, 10.91, 7.22], [6.01, 4.08, 6.54], [6.01, 2.85, 8.67], [4.01, 1.43, 8.78], [4.01, 11.32, 10.78], [6.01, 4.22, 10.74], [6.01, 2.83, 12.77], [4.01, 1.42, 12.77], [4.01, 0.0, 14.77], [6.01, 4.25, 14.77], [6.01, 2.83, 16.77], [4.01, 1.42, 16.77], [3.95, 11.29, 18.74], [6.03, 4.27, 18.73], [6.03, 2.75, 20.63], [3.96, 1.48, 20.62], [4.04, 0.24, 22.68], [5.96, 3.65, 22.8], [4.0, 5.24, 7.22], [6.01, 9.75, 6.54], [6.01, 8.52, 8.67], [4.01, 7.09, 8.78], [4.01, 5.65, 10.78], [6.01, 9.89, 10.74], [6.01, 8.5, 12.77], [4.01, 7.08, 12.77], [4.01, 5.67, 14.77], [6.01, 9.92, 14.77], [6.01, 8.5, 16.77], [4.01, 7.08, 16.77], [4.03, 5.68, 18.78], [6.0, 9.94, 18.78], [5.99, 8.59, 20.84], [4.09, 7.04, 20.83], [4.31, 5.46, 22.71], [6.03, 10.09, 22.84], [6.71, 0.68, 43.93], [4.22, 1.75, 44.67], [3.11, 0.96, 42.38], [0.58, 2.0, 42.34], [7.08, 0.93, 40.16], [4.36, 1.84, 40.15], [3.08, 0.94, 37.97], [0.54, 1.97, 37.97], [7.08, 0.93, 35.79], [4.36, 1.84, 35.79], [3.08, 0.94, 33.6], [0.54, 1.97, 33.61], [7.08, 0.93, 31.42], [4.36, 1.84, 31.42], [3.12, 0.96, 29.21], [0.59, 1.99, 29.3], [7.06, 0.93, 27.24], [4.44, 1.99, 27.09], [3.29, 0.99, 24.94], [0.61, 1.43, 25.0], [1.36, 8.23, 43.93], [6.89, 9.3, 44.67], [5.78, 8.51, 42.38], [3.25, 9.56, 42.34], [1.73, 8.49, 40.16], [7.03, 9.4, 40.15], [5.75, 8.5, 37.97], [3.21, 9.53, 37.97], [1.73, 8.49, 35.79], [7.03, 9.4, 35.79], [5.75, 8.5, 33.6], [3.21, 9.53, 33.61], [1.73, 8.49, 31.42], [7.03, 9.4, 31.42], [5.66, 8.47, 29.3], [3.1, 9.49, 29.14], [1.42, 8.31, 27.08], [6.86, 9.47, 27.17], [5.49, 8.91, 24.95], [2.94, 9.63, 25.17], [4.03, 4.45, 43.93], [1.55, 5.53, 44.67], [0.44, 4.74, 42.38], [5.92, 5.78, 42.34], [4.41, 4.71, 40.16], [1.69, 5.62, 40.15], [0.41, 4.72, 37.97], [5.88, 5.75, 37.97], [4.41, 4.71, 35.79], [1.69, 5.62, 35.79], [0.41, 4.72, 33.6], [5.88, 5.75, 33.61], [4.41, 4.71, 31.42], [1.69, 5.62, 31.42], [0.44, 4.69, 29.25], [5.92, 5.75, 29.25], [4.64, 4.88, 26.89], [1.78, 5.47, 27.04], [1.2, 3.92, 24.95], [5.85, 6.37, 24.71]], "largest_force_eV_per_A": 0.038}, "notes_on_the_results": {"warnings": ["r²SCAN inverts InGaSb₂'s bands, at least with spin–orbit coupling, so its shifts are those of its p and s levels at Γ, which were told apart once beforehand. Its edges are less sure for that."]}, "run_times": ["structure search with the learned potential PET-MAD and D3 (132 atoms): 344 s on 16 vCPUs (AMD EPYC).", "r²SCAN+rVV10 potentials and edges of a bulk crystal in our DFT code, 2 runs (2 to 4 atoms): 4 s each on 16 vCPUs (AMD EPYC).", "HSE06 band edges of a bulk crystal in our DFT code, 2 runs (2 to 4 atoms): 6 s each on 16 vCPUs (AMD EPYC).", "r²SCAN+rVV10 relaxation of a slab in our DFT code, 5 runs (60 to 132 atoms): 36 to 305 s each on 16 vCPUs (AMD EPYC, Intel Xeon).", "r²SCAN+rVV10 single point of a slab in our DFT code, 5 runs (60 to 132 atoms): 32 to 227 s each on 16 vCPUs (AMD EPYC, Intel Xeon)."]}